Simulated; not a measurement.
{"material": "R-3m B₆P(01-12) on F-43m AlP(110)", "family": "junctions of semiconductors and insulators", "design": {"substrate": "AlP", "film": "B6P", "fit": 1}, "method": "One abrupt interface between two stoichiometric slabs in vacuum, at 0 K, with the film strained to the substrate. Indices are on the axes of each space group's standard setting. Each crystal was relaxed beforehand in r²SCAN+rVV10 in VASP. The learned potential PET-MAD ranked its faces and endings, and with D3 chose the arrangement, and but for magnetic metals and some other magnets set the film's thinning and inner displacements and each slab's far face, which DFT holds as they are. r²SCAN+rVV10 in our DFT code (PAW, 480 eV, dipole correction) relaxed up to 6 Å on each side of the interface, and the same atoms of each slab alone, for up to three pairs of endings. The values are those of the pair with the highest work of separation less the cost of its two cuts, which is the potential's less what the bare slabs gain in DFT. Band edges are those of the unstrained bulk crystals in HSE06, plus any spin–orbit shift from r²SCAN in VASP, lined up by the atoms' potentials in each slab's middle, and followed to the interface along any field there.", "check_against_measurements": {"summary": "The valence offsets were compared with published measurements on 103 pairs, whatever face was measured, and the conduction offsets on 40, many of them derived from measured gaps. They were 0.91 and 0.93 eV off (root mean square). Half of the valence offsets were within 0.38 eV, but 19 missed by over 1 eV, and the worst by 3.9 eV. Sorted afterwards, those with a face that is said to be made neutral by a partly filled plane, or with a warning of a field, did no better than predicting no change, and those with a gap of over 6 eV were about 1.2 eV off. The work and the dipole are unchecked. About a fifth of the library was added after this comparison: most of its magnets, ordered alloys and semimetals, every crystal of over 24 atoms, and those with Pr, Nd or a noble gas.", "properties": {"valence offset": {"bar": "missed, with a mean error in a change of 0.92 eV, against a bar of 0.35 and 1.76 for predicting no change", "least_change_taken_as_resolved": "0.95 eV"}, "conduction offset": {"bar": "missed, with a mean error in a change of 0.70 eV, against a bar of 0.35 and 1.42 for predicting no change", "least_change_taken_as_resolved": "0.95 eV"}}}, "known_limit": "Our DFT code often warns that a k-mesh, which is shifted off Γ, lacks the crystal's symmetry. For 107 bulk crystals with that warning, the HSE06 gaps were within 0.1 eV of VASP's. Its effect on the slabs is untested.", "warnings": ["Nothing tests how far the two crystals would react in time, or whether this interface could be grown. Other faces, endings or oxygen contents can give very different values."], "substrate": {"formula": "AlP", "space_group": "F-43m", "lattice_lengths_A": [5.464, 5.464, 5.464], "face": "(110)", "cells_in_the_ending": 1, "outer_planes_before_relaxing": "AlP, AlP at 1.9 Å", "on_the_relaxed_bare_face": "each element's outermost atom lies at a depth of 0.0 Å for P and 0.6 Å for Al", "hse06_gap_eV": 2.27, "r2scan_rvv10_gap_without_spin_orbit_coupling_eV": 1.86, "spin_orbit_coupling_included": false, "bare_ionisation_energy_eV": 6.29, "bare_electron_affinity_eV": 4.03}, "film": {"formula": "B6P", "space_group": "R-3m", "lattice_lengths_A": [5.972, 5.972, 11.814], "face": "(01-12)", "cells_in_the_ending": 1, "outer_planes_before_relaxing": "B₃, P at 0.7 Å, B₃ at 1.1 Å, B₃ at 1.7 Å", "on_the_relaxed_bare_face": "each element's outermost atom lies at a depth of 0.0 Å for B and 0.4 Å for P", "note": "The lattice lengths are the unstrained crystal's, and the bare levels the strained film's.", "hse06_gap_eV": 3.2, "r2scan_rvv10_gap_without_spin_orbit_coupling_eV": 2.64, "spin_orbit_coupling_included": false, "bare_ionisation_energy_eV": 6.65, "bare_electron_affinity_eV": 3.44}, "fit": "2 cells of B₆P(01-12) on 3 of AlP(110), with [01-1-1] along [001], in 63.3 Å² and 200 atoms; the film is strained by +4.4% and −3.0% in the plane and −0.1% along its normal", "values": {"valence_offset_eV": -0.2, "conduction_offset_eV": 0.74, "work_of_separation_J_per_m2": 2.32, "shortest_distance_across_A": 1.94, "interface_dipole_eV": 0.16, "alignment": "straddling (type I), with the lower conduction edge in AlP and the higher valence edge in AlP"}, "standard_errors": {}, "definitions": {"valence_offset_eV": "The film's valence edge less the substrate's.", "conduction_offset_eV": "The film's conduction edge less the substrate's.", "work_of_separation_J_per_m2": "The energy to part the interface into two relaxed slabs, with the film still strained.", "shortest_distance_across_A": "The shortest distance between an atom of the substrate and one of the film.", "interface_dipole_eV": "How far joining raises the film's levels against the substrate's, from where a common vacuum level puts them."}, "search": ["the learned potential PET-MAD, with D3's dispersion, relaxed 32 placings, and has a work of separation of 2.58 J/m² for this one", "AlP ends, before relaxing and in one cell of its face, in AlP, AlP at 1.9 Å", "B₆P ends, before relaxing and in one cell of its face, in B₃, P at 0.7 Å, B₃ at 1.1 Å, B₃ at 1.7 Å"], "other_endings": [], "bonding": "shortest distance across 1.94 Å (B–P, the film's atom first); contacts within 1.17 times their covalent radii and 0.7 Å of both atoms' shortest: B–P 6.3 per nm² at 1.94–2.22 Å, B–Al 3.2 per nm² at 2.09–2.13 Å, P–Al 1.6 per nm² at 2.38 Å", "structure": {"cell_A": [[0.0, 5.464, 0.0], [-11.59, 0.0, 0.0], [0.0, 0.0, 50.4]], "symbols": "Al P Al P Al P Al P Al P Al P Al P Al P Al P Al P Al P Al P Al P Al P Al P Al P Al P Al P Al P Al P Al P Al P Al P Al P Al P Al P Al P Al P Al P Al P B B B P B B B B B B P B B B B B B P B B B B B B P B B B B B B P B B B B B B P B B B B B B P B B B B B B P B B B B B B P B B B B B B P B B B B B B P B B B B B B P B B B B B B P B B B B B B P B B B B B B P B B B B B B P B B B B B B P B B B B B B P B B B B B B P B B B B B B P B B B", "substrate_atoms": 60, "positions_from_the_learned_potential_A": [[-5.8, 2.33, 7.15], [-7.73, 1.22, 6.54], [-7.73, 0.0, 8.56], [-5.8, 4.1, 8.66], [-5.79, 2.72, 10.59], [-7.73, 1.34, 10.55], [-7.73, 0.0, 12.5], [-5.8, 4.1, 12.5], [-5.8, 2.73, 14.43], [-7.73, 1.37, 14.43], [-7.73, 0.0, 16.36], [-5.8, 4.1, 16.36], [-5.8, 2.73, 18.3], [-7.73, 1.37, 18.3], [-7.69, 5.43, 20.19], [-5.79, 4.05, 20.31], [-5.82, 2.73, 22.34], [-7.67, 1.35, 22.07], [-7.85, 0.31, 24.16], [-5.84, 3.77, 24.54], [-1.94, 2.33, 7.15], [-3.87, 1.22, 6.54], [-3.86, 0.0, 8.56], [-1.93, 4.1, 8.66], [-1.93, 2.72, 10.59], [-3.86, 1.34, 10.55], [-3.86, 0.0, 12.5], [-1.93, 4.1, 12.5], [-1.93, 2.73, 14.43], [-3.86, 1.37, 14.43], [-3.86, 0.0, 16.36], [-1.93, 4.1, 16.36], [-1.93, 2.73, 18.3], [-3.86, 1.37, 18.3], [-3.89, 5.44, 20.19], [-1.93, 4.12, 20.21], [-1.96, 2.72, 22.09], [-3.91, 1.38, 22.07], [-3.53, 0.4, 24.13], [-1.9, 4.17, 23.95], [-9.66, 2.33, 7.15], [-0.0, 1.22, 6.54], [-0.0, 0.0, 8.56], [-9.66, 4.1, 8.66], [-9.66, 2.72, 10.59], [-11.59, 1.34, 10.55], [0.0, 0.0, 12.5], [-9.66, 4.1, 12.5], [-9.66, 2.73, 14.43], [0.0, 1.37, 14.43], [0.0, 0.0, 16.36], [-9.66, 4.1, 16.36], [-9.66, 2.73, 18.3], [0.0, 1.37, 18.3], [-11.58, 0.01, 20.22], [-9.65, 4.11, 20.21], [-9.6, 2.71, 22.1], [-11.58, 1.41, 22.13], [-11.54, 5.43, 23.98], [-9.6, 4.16, 23.95], [-8.65, 1.31, 43.86], [-9.46, 5.38, 43.75], [-7.84, 5.38, 43.75], [-11.55, 2.53, 43.52], [-10.11, 1.39, 42.99], [-7.2, 1.39, 42.98], [-8.65, 4.18, 42.68], [-8.66, 2.39, 42.52], [-7.23, 5.19, 42.18], [-10.07, 5.19, 42.18], [-11.55, 4.06, 41.86], [-7.73, 1.25, 41.29], [-9.58, 1.25, 41.29], [-8.66, 5.19, 41.17], [-11.56, 3.25, 40.14], [-6.68, 1.74, 40.03], [-10.63, 1.74, 40.03], [-8.66, 4.32, 39.46], [-7.13, 3.25, 39.1], [-10.19, 3.23, 39.1], [-11.55, 0.62, 38.81], [-11.55, 4.26, 38.62], [-10.18, 1.63, 38.33], [-7.12, 1.65, 38.33], [-8.65, 0.57, 37.97], [-10.63, 3.14, 37.4], [-6.68, 3.14, 37.4], [-11.54, 1.62, 37.28], [-8.66, 5.16, 36.26], [-9.58, 3.65, 36.15], [-7.73, 3.64, 36.15], [-11.56, 0.75, 35.57], [-10.03, 5.16, 35.21], [-7.29, 5.14, 35.21], [-8.65, 2.53, 34.92], [-8.66, 0.7, 34.73], [-7.28, 3.54, 34.44], [-10.02, 3.55, 34.44], [-11.54, 2.47, 34.09], [-7.73, 5.05, 33.51], [-9.58, 5.04, 33.51], [-8.64, 3.53, 33.39], [-11.56, 1.61, 32.38], [-6.68, 0.09, 32.26], [-10.63, 0.09, 32.26], [-8.66, 2.66, 31.68], [-7.13, 1.6, 31.32], [-10.19, 1.58, 31.32], [-11.55, 4.44, 31.03], [-11.55, 2.61, 30.84], [-10.18, 5.44, 30.55], [-7.12, 5.46, 30.55], [-8.65, 4.38, 30.19], [-10.64, 1.49, 29.59], [-6.69, 1.49, 29.66], [-11.55, 5.43, 29.46], [-8.67, 3.5, 28.48], [-9.59, 1.99, 28.32], [-7.76, 1.97, 28.44], [-11.55, 4.59, 27.66], [-9.98, 3.5, 27.3], [-7.22, 3.45, 27.56], [-8.61, 0.85, 27.16], [-8.54, 4.48, 26.98], [-7.18, 1.82, 26.83], [-9.94, 1.88, 26.55], [-5.75, 0.7, 26.4], [-7.45, 3.24, 25.84], [-9.24, 3.33, 25.66], [-8.42, 1.75, 25.62], [-2.86, 1.31, 43.86], [-3.67, 5.38, 43.75], [-2.05, 5.38, 43.75], [-5.76, 2.53, 43.52], [-4.31, 1.39, 42.99], [-1.41, 1.39, 42.98], [-2.86, 4.18, 42.68], [-2.86, 2.39, 42.52], [-1.44, 5.19, 42.18], [-4.28, 5.19, 42.18], [-5.76, 4.06, 41.86], [-1.94, 1.25, 41.29], [-3.78, 1.25, 41.29], [-2.86, 5.19, 41.17], [-5.76, 3.25, 40.14], [-0.89, 1.74, 40.03], [-4.83, 1.74, 40.03], [-2.87, 4.32, 39.46], [-1.34, 3.25, 39.1], [-4.39, 3.23, 39.1], [-5.75, 0.62, 38.81], [-5.76, 4.26, 38.62], [-4.38, 1.63, 38.33], [-1.33, 1.65, 38.33], [-2.85, 0.57, 37.97], [-4.84, 3.14, 37.4], [-0.88, 3.14, 37.4], [-5.75, 1.62, 37.28], [-2.87, 5.16, 36.26], [-3.78, 3.65, 36.15], [-1.94, 3.64, 36.15], [-5.77, 0.75, 35.57], [-4.23, 5.16, 35.21], [-1.5, 5.14, 35.21], [-2.86, 2.53, 34.92], [-2.86, 0.7, 34.73], [-1.48, 3.54, 34.44], [-4.22, 3.55, 34.44], [-5.75, 2.47, 34.09], [-1.94, 5.05, 33.51], [-3.78, 5.04, 33.51], [-2.85, 3.53, 33.39], [-5.77, 1.61, 32.38], [-0.88, 0.09, 32.26], [-4.84, 0.09, 32.26], [-2.87, 2.66, 31.68], [-1.34, 1.6, 31.32], [-4.39, 1.58, 31.32], [-5.75, 4.44, 31.03], [-5.76, 2.61, 30.84], [-4.38, 5.44, 30.55], [-1.33, 5.46, 30.55], [-2.85, 4.38, 30.19], [-4.82, 1.49, 29.66], [-0.88, 1.49, 29.59], [-5.75, 5.46, 29.56], [-2.84, 3.51, 28.48], [-3.75, 1.99, 28.44], [-1.92, 2.0, 28.31], [-5.76, 4.56, 27.92], [-4.29, 3.47, 27.56], [-1.53, 3.52, 27.31], [-2.9, 0.87, 27.16], [-2.97, 4.5, 26.98], [-1.57, 1.9, 26.55], [-4.33, 1.84, 26.82], [-11.55, 0.88, 26.15], [-2.27, 3.37, 25.66], [-4.07, 3.29, 25.85], [-3.09, 1.8, 25.63]], "relaxed_positions_A": [[-5.8, 2.33, 7.15], [-7.73, 1.22, 6.54], [-7.73, 0.0, 8.56], [-5.8, 4.1, 8.66], [-5.79, 2.72, 10.59], [-7.73, 1.34, 10.55], [-7.73, 0.0, 12.5], [-5.8, 4.1, 12.5], [-5.8, 2.73, 14.43], [-7.73, 1.37, 14.43], [-7.73, 0.0, 16.36], [-5.8, 4.1, 16.36], [-5.8, 2.73, 18.3], [-7.73, 1.37, 18.3], [-7.68, 5.43, 20.19], [-5.79, 4.04, 20.32], [-5.81, 2.72, 22.36], [-7.68, 1.34, 22.09], [-7.84, 0.32, 24.18], [-5.85, 3.66, 24.58], [-1.94, 2.33, 7.15], [-3.87, 1.22, 6.54], [-3.86, 0.0, 8.56], [-1.93, 4.1, 8.66], [-1.93, 2.72, 10.59], [-3.86, 1.34, 10.55], [-3.86, 0.0, 12.5], [-1.93, 4.1, 12.5], [-1.93, 2.73, 14.43], [-3.86, 1.37, 14.43], [-3.86, 0.0, 16.36], [-1.93, 4.1, 16.36], [-1.93, 2.73, 18.3], [-3.86, 1.37, 18.3], [-3.89, 5.43, 20.19], [-1.92, 4.12, 20.21], [-1.95, 2.74, 22.1], [-3.89, 1.39, 22.06], [-3.47, 0.44, 24.11], [-1.88, 4.17, 23.97], [-9.66, 2.33, 7.15], [-0.0, 1.22, 6.54], [-0.0, 0.0, 8.56], [-9.66, 4.1, 8.66], [-9.66, 2.72, 10.59], [-11.59, 1.34, 10.55], [0.0, 0.0, 12.5], [-9.66, 4.1, 12.5], [-9.66, 2.73, 14.43], [0.0, 1.37, 14.43], [0.0, 0.0, 16.36], [-9.66, 4.1, 16.36], [-9.66, 2.73, 18.3], [0.0, 1.37, 18.3], [-11.57, 0.01, 20.23], [-9.64, 4.1, 20.22], [-9.59, 2.72, 22.13], [-11.57, 1.42, 22.15], [-11.53, 5.44, 23.99], [-9.6, 4.16, 23.97], [-8.67, 1.31, 43.9], [-9.48, 5.38, 43.79], [-7.86, 5.38, 43.79], [-11.57, 2.53, 43.56], [-10.12, 1.39, 43.03], [-7.22, 1.39, 43.03], [-8.67, 4.18, 42.72], [-8.67, 2.39, 42.56], [-7.25, 5.19, 42.22], [-10.09, 5.19, 42.22], [-11.57, 4.06, 41.9], [-7.75, 1.25, 41.33], [-9.59, 1.24, 41.33], [-8.67, 5.19, 41.21], [-11.57, 3.25, 40.18], [-6.7, 1.74, 40.07], [-10.64, 1.74, 40.07], [-8.68, 4.32, 39.5], [-7.14, 3.25, 39.14], [-10.2, 3.23, 39.14], [-11.56, 0.62, 38.85], [-11.57, 4.25, 38.66], [-10.19, 1.63, 38.37], [-7.14, 1.65, 38.37], [-8.66, 0.56, 38.01], [-10.64, 3.14, 37.44], [-6.69, 3.14, 37.44], [-11.56, 1.62, 37.32], [-8.68, 5.16, 36.31], [-9.59, 3.65, 36.19], [-7.75, 3.64, 36.19], [-11.58, 0.75, 35.61], [-10.04, 5.16, 35.25], [-7.3, 5.14, 35.25], [-8.66, 2.53, 34.96], [-8.67, 0.7, 34.77], [-7.29, 3.54, 34.48], [-10.03, 3.55, 34.48], [-11.56, 2.47, 34.13], [-7.75, 5.04, 33.55], [-9.59, 5.04, 33.55], [-8.66, 3.53, 33.43], [-11.58, 1.6, 32.42], [-6.69, 0.09, 32.3], [-10.64, 0.09, 32.3], [-8.68, 2.66, 31.72], [-7.14, 1.6, 31.36], [-10.2, 1.58, 31.37], [-11.56, 4.44, 31.07], [-11.57, 2.6, 30.88], [-10.19, 5.44, 30.59], [-7.14, 5.46, 30.59], [-8.67, 4.38, 30.23], [-10.65, 1.49, 29.64], [-6.7, 1.49, 29.69], [-11.56, 5.42, 29.5], [-8.68, 3.51, 28.52], [-9.6, 1.99, 28.36], [-7.76, 1.98, 28.47], [-11.56, 4.6, 27.69], [-10.0, 3.5, 27.34], [-7.23, 3.45, 27.58], [-8.62, 0.86, 27.21], [-8.56, 4.49, 27.01], [-7.2, 1.83, 26.85], [-9.96, 1.89, 26.59], [-5.77, 0.73, 26.37], [-7.48, 3.23, 25.86], [-9.27, 3.34, 25.7], [-8.45, 1.75, 25.64], [-2.87, 1.31, 43.9], [-3.68, 5.38, 43.79], [-2.06, 5.38, 43.79], [-5.77, 2.53, 43.56], [-4.32, 1.39, 43.03], [-1.42, 1.39, 43.03], [-2.87, 4.18, 42.72], [-2.87, 2.39, 42.56], [-1.45, 5.19, 42.22], [-4.29, 5.19, 42.22], [-5.77, 4.06, 41.9], [-1.95, 1.25, 41.33], [-3.8, 1.24, 41.33], [-2.87, 5.19, 41.21], [-5.77, 3.25, 40.18], [-0.9, 1.74, 40.07], [-4.85, 1.74, 40.07], [-2.88, 4.32, 39.5], [-1.35, 3.25, 39.14], [-4.41, 3.23, 39.14], [-5.77, 0.62, 38.85], [-5.77, 4.25, 38.66], [-4.4, 1.63, 38.37], [-1.34, 1.65, 38.37], [-2.86, 0.56, 38.01], [-4.85, 3.14, 37.44], [-0.9, 3.14, 37.44], [-5.76, 1.62, 37.32], [-2.88, 5.16, 36.31], [-3.8, 3.65, 36.19], [-1.95, 3.64, 36.19], [-5.78, 0.75, 35.61], [-4.25, 5.16, 35.25], [-1.51, 5.14, 35.25], [-2.87, 2.53, 34.96], [-2.88, 0.7, 34.77], [-1.5, 3.54, 34.48], [-4.24, 3.55, 34.48], [-5.76, 2.47, 34.13], [-1.95, 5.04, 33.55], [-3.8, 5.04, 33.55], [-2.86, 3.53, 33.43], [-5.78, 1.6, 32.42], [-0.9, 0.09, 32.3], [-4.85, 0.09, 32.3], [-2.88, 2.66, 31.72], [-1.35, 1.6, 31.36], [-4.41, 1.58, 31.37], [-5.77, 4.44, 31.07], [-5.77, 2.6, 30.88], [-4.4, 5.44, 30.59], [-1.34, 5.46, 30.59], [-2.86, 4.38, 30.23], [-4.84, 1.49, 29.69], [-0.89, 1.49, 29.63], [-5.77, 5.44, 29.58], [-2.86, 3.52, 28.51], [-3.78, 2.0, 28.46], [-1.94, 2.0, 28.35], [-5.77, 4.58, 27.92], [-4.31, 3.47, 27.58], [-1.54, 3.52, 27.34], [-2.92, 0.89, 27.19], [-2.98, 4.51, 27.01], [-1.57, 1.91, 26.59], [-4.34, 1.85, 26.83], [-11.56, 0.89, 26.19], [-2.27, 3.38, 25.7], [-4.07, 3.28, 25.86], [-3.07, 1.81, 25.64]], "largest_force_eV_per_A": 0.028}, "run_times": ["structure search with the learned potential PET-MAD and D3 (200 atoms): 505 s on 16 vCPUs (AMD EPYC).", "r²SCAN+rVV10 potentials and edges of a bulk crystal in our DFT code, 2 runs (2 to 14 atoms): 3 to 12 s each on 16 vCPUs (AMD EPYC).", "HSE06 band edges of a bulk crystal in our DFT code, 2 runs (2 to 14 atoms): 4 to 8 s each on 16 vCPUs (AMD EPYC).", "r²SCAN+rVV10 relaxation of a slab in our DFT code, 3 runs (60 to 200 atoms): 16 to 309 s each on 16 vCPUs (AMD EPYC).", "r²SCAN+rVV10 single point of a slab in our DFT code, 3 runs (60 to 200 atoms): 12 to 106 s each on 16 vCPUs (AMD EPYC, Intel Xeon)."]}